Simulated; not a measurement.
{"material": "I-42m Cu₂HgSiTe₄(001) on Fddd Sc₂S₃(001)", "family": "junctions of semiconductors and insulators", "design": {"substrate": "Sc2S3", "film": "Cu2HgSiTe4", "fit": 1}, "method": "One abrupt interface between two stoichiometric slabs in vacuum, at 0 K, with the film strained to the substrate. Indices are on the axes of each space group's standard setting. Each crystal was relaxed beforehand in r²SCAN+rVV10 in VASP. The learned potential PET-MAD ranked its faces and endings, and with D3 chose the arrangement, and but for magnetic metals and some other magnets set the film's thinning and inner displacements and each slab's far face, which DFT holds as they are. r²SCAN+rVV10 in our DFT code (PAW, 480 eV, dipole correction) relaxed up to 6 Å on each side of the interface, and the same atoms of each slab alone, for up to three pairs of endings. The values are those of the pair with the highest work of separation less the cost of its two cuts, which is the potential's less what the bare slabs gain in DFT. Band edges are those of the unstrained bulk crystals in HSE06, plus any spin–orbit shift from r²SCAN in VASP, lined up by the atoms' potentials in each slab's middle, and followed to the interface along any field there.", "check_against_measurements": {"summary": "The valence offsets were compared with published measurements on 103 pairs, whatever face was measured, and the conduction offsets on 40, many of them derived from measured gaps. They were 0.91 and 0.93 eV off (root mean square). Half of the valence offsets were within 0.38 eV, but 19 missed by over 1 eV, and the worst by 3.9 eV. Sorted afterwards, those with a face that is said to be made neutral by a partly filled plane, or with a warning of a field, did no better than predicting no change, and those with a gap of over 6 eV were about 1.2 eV off. The work and the dipole are unchecked. About a fifth of the library was added after this comparison: most of its magnets, ordered alloys and semimetals, every crystal of over 24 atoms, and those with Pr, Nd or a noble gas.", "properties": {"valence offset": {"bar": "missed, with a mean error in a change of 0.92 eV, against a bar of 0.35 and 1.76 for predicting no change", "least_change_taken_as_resolved": "0.95 eV"}, "conduction offset": {"bar": "missed, with a mean error in a change of 0.70 eV, against a bar of 0.35 and 1.42 for predicting no change", "least_change_taken_as_resolved": "0.95 eV"}}}, "warnings": ["Spin–orbit coupling may close or invert Cu₂HgSiTe₄'s gap, which these edges don't allow for, so they may be out by a few tenths of an eV.", "Nothing tests how far the two crystals would react in time, or whether this interface could be grown. Other faces, endings or oxygen contents can give very different values."], "caution": "Some of these results are doubtful; see the notes after them.", "substrate": {"formula": "Sc2S3", "space_group": "Fddd", "lattice_lengths_A": [7.385, 10.382, 22.053], "face": "(001)", "cells_in_the_ending": 1, "outer_planes_before_relaxing": "ScS₂, Sc₂S₂ at 1.8 Å", "on_the_relaxed_bare_face": "each element's outermost atom lies at a depth of 0.0 Å for S and 0.3 Å for Sc", "hse06_gap_eV": 1.93, "r2scan_rvv10_gap_without_spin_orbit_coupling_eV": 1.31, "spin_orbit_coupling_included": false, "bare_ionisation_energy_eV": 6.01, "bare_electron_affinity_eV": 4.08}, "film": {"formula": "Cu2HgSiTe4", "space_group": "I-42m", "lattice_lengths_A": [6.121, 6.121, 11.793], "face": "(001)", "cells_in_the_ending": 1, "outer_planes_before_relaxing": "Cu, Te₂ at 1.4 Å, HgSi at 2.9 Å (the cut goes through a plane of Cu₂, and leaves it partly filled, with Cu)", "on_the_relaxed_bare_face": "each element's outermost atom lies at a depth of 0.0 Å for Te, 0.1 Å for Cu, 1.5 Å for Hg and 1.6 Å for Si", "note": "The lattice lengths are the unstrained crystal's, and the bare levels the strained film's.", "hse06_gap_eV": 0.69, "r2scan_rvv10_gap_without_spin_orbit_coupling_eV": 0.3, "spin_orbit_coupling_included": true, "bare_ionisation_energy_eV": 4.82, "bare_electron_affinity_eV": 4.13}, "fit": "3 cells of Cu₂HgSiTe₄(001) on 3 of Sc₂S₃(001), with [010] along [110], in 115.0 Å² and 216 atoms; the film is strained by +4.1% and −1.7% in the plane and −1.5% along its normal", "values": {"valence_offset_eV": 1.04, "conduction_offset_eV": -0.2, "work_of_separation_J_per_m2": 0.48, "shortest_distance_across_A": 2.23, "interface_dipole_eV": -0.15, "alignment": "straddling (type I), with the lower conduction edge in Cu₂HgSiTe₄ and the higher valence edge in Cu₂HgSiTe₄"}, "standard_errors": {}, "definitions": {"valence_offset_eV": "The film's valence edge less the substrate's.", "conduction_offset_eV": "The film's conduction edge less the substrate's.", "work_of_separation_J_per_m2": "The energy to part the interface into two relaxed slabs, with the film still strained.", "shortest_distance_across_A": "The shortest distance between an atom of the substrate and one of the film.", "interface_dipole_eV": "How far joining raises the film's levels against the substrate's, from where a common vacuum level puts them."}, "search": ["the learned potential PET-MAD, with D3's dispersion, relaxed 32 placings, and has a work of separation of 0.52 J/m² for this one", "Sc₂S₃ ends, before relaxing and in one cell of its face, in ScS₂, Sc₂S₂ at 1.8 Å", "Cu₂HgSiTe₄ ends, before relaxing and in one cell of its face, in Cu, Te₂ at 1.4 Å, HgSi at 2.9 Å (the cut goes through a plane of Cu₂, and leaves it partly filled, with Cu)"], "other_endings": [], "bonding": "shortest distance across 2.23 Å (Cu–S, the film's atom first); contacts within 1.17 times their covalent radii and 0.7 Å of both atoms' shortest: Cu–S 2.6 per nm² at 2.23–2.35 Å, Cu–Sc 1.7 per nm² at 2.92–3.20 Å, Te–Sc 2.6 per nm² at 3.11–3.32 Å", "structure": {"cell_A": [[6.371, 0.0, 0.0], [-0.102, 18.054, 0.0], [0.0, 0.0, 57.6]], "symbols": "Sc S S Sc S S Sc S S Sc Sc S S Sc S S Sc S S Sc Sc S S Sc S S Sc S S Sc Sc S S Sc S S Sc S S Sc Sc S S Sc S S Sc S S Sc Sc S S Sc S S Sc S S Sc Sc S S Sc S S Sc S S Sc Sc S S Sc S S Sc S S Sc Sc S S Sc S S Sc S S Sc Sc S S Sc S S Sc S S Sc Sc S S Sc S S Sc S S Sc Sc S S Sc S S Sc S S Sc Cu Te Te Hg Si Te Te Cu Cu Te Te Hg Si Te Te Cu Cu Te Te Hg Si Te Te Cu Cu Te Te Hg Si Te Te Cu Cu Te Te Hg Si Te Te Cu Cu Te Te Hg Si Te Te Cu Cu Te Te Hg Si Te Te Cu Cu Te Te Hg Si Te Te Cu Cu Te Te Hg Si Te Te Cu Cu Te Te Hg Si Te Te Cu Cu Te Te Hg Si Te Te Cu Cu Te Te Hg Si Te Te Cu", "substrate_atoms": 120, "positions_from_the_learned_potential_A": [[4.23, 3.01, 7.28], [6.2, 4.43, 7.01], [2.26, 1.59, 7.02], [1.04, 3.01, 8.75], [5.28, 1.5, 8.88], [3.17, 4.52, 8.88], [5.27, 6.02, 8.79], [2.13, 1.57, 10.62], [6.33, 4.45, 10.62], [4.23, 3.01, 10.73], [1.04, 3.01, 12.5], [3.16, 4.45, 12.56], [5.3, 1.57, 12.56], [6.37, 0.0, 14.29], [0.01, 4.47, 14.34], [2.08, 1.55, 14.34], [4.23, 3.01, 14.39], [5.36, 1.48, 16.13], [3.1, 4.54, 16.13], [1.04, 3.01, 16.19], [6.37, 0.0, 18.01], [2.05, 1.53, 18.07], [0.04, 4.49, 18.07], [3.19, 0.0, 19.8], [3.13, 4.56, 19.86], [5.33, 1.46, 19.86], [1.04, 3.01, 19.91], [-0.03, 4.58, 21.64], [2.12, 1.44, 21.64], [-0.0, 0.0, 21.7], [3.06, 18.04, 23.47], [5.27, 1.44, 23.52], [3.21, 4.59, 23.54], [4.27, 3.02, 25.3], [2.14, 1.49, 25.33], [0.02, 4.54, 25.32], [2.13, 6.08, 25.35], [3.37, 4.61, 27.05], [5.14, 1.48, 27.06], [5.42, 6.06, 27.02], [6.32, 9.03, 7.28], [1.92, 10.45, 7.01], [4.35, 7.61, 7.02], [3.13, 9.03, 8.75], [1.0, 7.52, 8.88], [5.26, 10.53, 8.88], [0.99, 12.04, 8.79], [4.22, 7.59, 10.62], [2.05, 10.47, 10.62], [6.32, 9.03, 10.73], [3.13, 9.03, 12.5], [5.25, 10.47, 12.56], [1.02, 7.59, 12.56], [2.09, 6.02, 14.29], [2.1, 10.48, 14.34], [4.17, 7.57, 14.34], [-0.05, 9.03, 14.39], [1.08, 7.5, 16.13], [5.19, 10.55, 16.13], [3.13, 9.03, 16.19], [2.09, 6.02, 18.01], [4.14, 7.54, 18.07], [2.13, 10.51, 18.07], [5.27, 6.02, 19.8], [5.22, 10.58, 19.86], [1.05, 7.48, 19.86], [3.13, 9.03, 19.91], [2.06, 10.6, 21.64], [4.2, 7.46, 21.64], [2.09, 6.02, 21.7], [5.3, 6.03, 23.47], [1.03, 7.49, 23.52], [5.24, 10.62, 23.59], [-0.03, 9.01, 25.34], [4.29, 7.5, 25.34], [1.98, 10.58, 25.42], [4.14, 12.01, 25.46], [5.24, 10.46, 27.16], [1.05, 7.52, 27.06], [0.91, 11.97, 27.2], [2.04, 15.05, 7.28], [4.01, 16.47, 7.01], [0.07, 13.63, 7.02], [5.22, 15.05, 8.75], [3.09, 13.54, 8.88], [0.98, 16.55, 8.88], [3.18, 0.0, 8.79], [-0.06, 13.61, 10.62], [4.14, 16.48, 10.62], [2.04, 15.05, 10.73], [5.22, 15.05, 12.5], [0.97, 16.48, 12.56], [3.11, 13.61, 12.56], [4.18, 12.04, 14.29], [4.19, 16.5, 14.34], [6.26, 13.59, 14.34], [2.04, 15.05, 14.39], [3.17, 13.52, 16.13], [0.91, 16.57, 16.13], [5.22, 15.05, 16.19], [4.18, 12.04, 18.01], [6.23, 13.56, 18.07], [4.22, 16.53, 18.07], [0.99, 12.04, 19.8], [0.94, 16.6, 19.86], [3.14, 13.49, 19.86], [5.22, 15.05, 19.91], [4.15, 16.62, 21.64], [6.29, 13.47, 21.64], [4.18, 12.04, 21.7], [0.97, 12.04, 23.53], [3.07, 13.47, 23.62], [0.97, 16.59, 23.55], [1.98, 15.03, 25.4], [-0.08, 13.47, 25.47], [4.09, 16.55, 25.36], [6.35, 0.02, 25.36], [1.01, 16.63, 27.05], [2.95, 13.44, 27.29], [3.06, 18.03, 26.99], [0.66, 2.27, 50.49], [5.03, 15.78, 50.58], [2.6, 0.81, 50.59], [0.57, 17.33, 49.1], [3.84, 2.28, 48.93], [2.29, 15.71, 47.39], [5.33, 0.9, 47.39], [3.76, 17.33, 46.06], [0.59, 14.32, 46.07], [2.12, 0.65, 44.75], [5.49, 15.95, 44.75], [3.85, 2.28, 43.17], [0.57, 17.32, 43.16], [5.59, 0.64, 41.58], [2.04, 15.95, 41.59], [0.66, 2.28, 40.25], [3.76, 17.33, 40.27], [5.22, 15.69, 38.94], [2.39, 0.91, 38.94], [0.58, 17.32, 37.36], [3.84, 2.28, 37.35], [2.32, 15.69, 35.78], [5.31, 0.91, 35.78], [3.76, 17.33, 34.44], [0.59, 14.32, 34.46], [2.19, 0.7, 33.17], [5.5, 15.95, 33.21], [3.88, 2.28, 31.35], [0.61, 17.32, 31.7], [5.87, 0.68, 29.97], [1.88, 15.82, 30.08], [3.77, 17.35, 30.05], [0.59, 14.31, 50.49], [5.06, 9.76, 50.58], [2.53, 12.85, 50.59], [0.61, 11.32, 49.1], [3.78, 14.32, 48.93], [2.32, 9.69, 47.39], [5.26, 12.93, 47.39], [3.79, 11.31, 46.06], [0.62, 8.3, 46.07], [2.05, 12.68, 44.75], [5.53, 9.94, 44.75], [3.78, 14.31, 43.17], [0.61, 11.31, 43.16], [5.52, 12.68, 41.58], [2.07, 9.93, 41.59], [0.59, 14.32, 40.25], [3.79, 11.31, 40.27], [5.25, 9.67, 38.94], [2.33, 12.95, 38.94], [0.61, 11.3, 37.36], [3.78, 14.32, 37.35], [2.35, 9.67, 35.78], [5.24, 12.94, 35.78], [3.79, 11.31, 34.44], [0.62, 8.3, 34.46], [2.07, 12.69, 33.11], [5.56, 9.96, 33.02], [3.81, 14.38, 31.54], [0.65, 11.39, 31.42], [5.66, 12.89, 29.91], [2.02, 10.11, 29.7], [3.79, 11.66, 28.52], [0.62, 8.29, 50.49], [5.09, 3.74, 50.58], [2.57, 6.83, 50.59], [0.64, 5.3, 49.1], [3.81, 8.3, 48.93], [2.36, 3.67, 47.39], [5.3, 6.91, 47.39], [3.83, 5.29, 46.06], [0.66, 2.29, 46.07], [2.08, 6.66, 44.75], [5.56, 3.92, 44.75], [3.81, 8.3, 43.17], [0.64, 5.29, 43.16], [5.56, 6.66, 41.58], [2.11, 3.92, 41.59], [0.62, 8.3, 40.25], [3.82, 5.29, 40.27], [5.28, 3.66, 38.94], [2.36, 6.93, 38.94], [0.64, 5.29, 37.36], [3.81, 8.3, 37.35], [2.39, 3.65, 35.78], [5.27, 6.93, 35.78], [3.83, 5.29, 34.44], [0.66, 2.29, 34.46], [2.08, 6.71, 33.07], [5.5, 3.87, 33.16], [3.67, 8.49, 31.42], [0.58, 5.24, 31.61], [5.47, 6.66, 30.04], [1.79, 3.73, 30.03], [3.69, 5.13, 29.18]], "relaxed_positions_A": [[4.23, 3.01, 7.28], [6.2, 4.43, 7.01], [2.26, 1.59, 7.02], [1.04, 3.01, 8.75], [5.28, 1.5, 8.88], [3.17, 4.52, 8.88], [5.27, 6.02, 8.79], [2.13, 1.57, 10.62], [6.33, 4.45, 10.62], [4.23, 3.01, 10.73], [1.04, 3.01, 12.5], [3.16, 4.45, 12.56], [5.3, 1.57, 12.56], [6.37, 0.0, 14.29], [0.01, 4.47, 14.34], [2.08, 1.55, 14.34], [4.23, 3.01, 14.39], [5.36, 1.48, 16.13], [3.1, 4.54, 16.13], [1.04, 3.01, 16.19], [6.37, 0.0, 18.01], [2.05, 1.53, 18.07], [0.04, 4.49, 18.07], [3.19, 0.0, 19.8], [3.13, 4.56, 19.86], [5.33, 1.46, 19.86], [1.04, 3.01, 19.91], [-0.03, 4.58, 21.64], [2.12, 1.44, 21.64], [0.0, 0.0, 21.7], [3.06, 18.04, 23.46], [5.26, 1.44, 23.51], [3.2, 4.59, 23.53], [4.27, 3.02, 25.29], [2.14, 1.49, 25.33], [0.01, 4.54, 25.31], [2.13, 6.07, 25.36], [3.37, 4.61, 27.05], [5.14, 1.48, 27.04], [5.41, 6.06, 27.0], [6.32, 9.03, 7.28], [1.92, 10.45, 7.01], [4.35, 7.61, 7.02], [3.13, 9.03, 8.75], [1.0, 7.52, 8.88], [5.26, 10.53, 8.88], [0.99, 12.04, 8.79], [4.22, 7.59, 10.62], [2.05, 10.47, 10.62], [6.32, 9.03, 10.73], [3.13, 9.03, 12.5], [5.25, 10.47, 12.56], [1.02, 7.59, 12.56], [2.09, 6.02, 14.29], [2.1, 10.48, 14.34], [4.17, 7.57, 14.34], [-0.05, 9.03, 14.39], [1.08, 7.5, 16.13], [5.19, 10.55, 16.13], [3.13, 9.03, 16.19], [2.09, 6.02, 18.01], [4.14, 7.54, 18.07], [2.13, 10.51, 18.07], [5.27, 6.02, 19.8], [5.22, 10.58, 19.86], [1.05, 7.48, 19.86], [3.13, 9.03, 19.91], [2.06, 10.6, 21.64], [4.2, 7.46, 21.64], [2.09, 6.02, 21.7], [5.3, 6.03, 23.46], [1.02, 7.49, 23.51], [5.24, 10.62, 23.58], [-0.04, 9.02, 25.34], [4.29, 7.51, 25.33], [1.98, 10.58, 25.42], [4.14, 12.02, 25.47], [5.24, 10.47, 27.16], [1.04, 7.52, 27.05], [0.92, 11.98, 27.21], [2.04, 15.05, 7.28], [4.01, 16.47, 7.01], [0.07, 13.63, 7.02], [5.22, 15.05, 8.75], [3.09, 13.54, 8.88], [0.98, 16.55, 8.88], [3.18, 0.0, 8.79], [-0.06, 13.61, 10.62], [4.14, 16.48, 10.62], [2.04, 15.05, 10.73], [5.22, 15.05, 12.5], [0.97, 16.48, 12.56], [3.11, 13.61, 12.56], [4.18, 12.04, 14.29], [4.19, 16.5, 14.34], [6.26, 13.59, 14.34], [2.04, 15.05, 14.39], [3.17, 13.52, 16.13], [0.91, 16.57, 16.13], [5.22, 15.05, 16.19], [4.18, 12.04, 18.01], [6.23, 13.56, 18.07], [4.22, 16.53, 18.07], [0.99, 12.04, 19.8], [0.94, 16.6, 19.86], [3.14, 13.49, 19.86], [5.22, 15.05, 19.91], [4.15, 16.62, 21.64], [6.29, 13.47, 21.64], [4.18, 12.04, 21.7], [0.97, 12.04, 23.52], [3.07, 13.47, 23.62], [0.97, 16.59, 23.55], [1.98, 15.03, 25.39], [-0.07, 13.48, 25.46], [4.1, 16.55, 25.35], [6.35, 0.02, 25.36], [1.0, 16.63, 27.05], [2.96, 13.45, 27.29], [3.06, 18.03, 26.99], [0.67, 2.27, 50.51], [5.04, 15.78, 50.6], [2.61, 0.82, 50.61], [0.58, 17.34, 49.12], [3.85, 2.28, 48.95], [2.3, 15.71, 47.41], [5.34, 0.9, 47.42], [3.77, 17.33, 46.08], [0.6, 14.32, 46.1], [2.13, 0.65, 44.77], [5.51, 15.96, 44.77], [3.86, 2.28, 43.19], [0.59, 17.33, 43.18], [5.6, 0.65, 41.61], [2.05, 15.96, 41.61], [0.67, 2.29, 40.27], [3.77, 17.33, 40.29], [5.23, 15.69, 38.96], [2.4, 0.91, 38.96], [0.59, 17.33, 37.38], [3.86, 2.28, 37.37], [2.33, 15.69, 35.8], [5.32, 0.91, 35.8], [3.77, 17.33, 34.46], [0.6, 14.32, 34.48], [2.19, 0.69, 33.2], [5.51, 15.95, 33.24], [3.88, 2.28, 31.43], [0.63, 17.32, 31.72], [5.85, 0.69, 30.03], [1.9, 15.82, 30.08], [3.81, 17.29, 30.01], [0.6, 14.31, 50.51], [5.07, 9.77, 50.6], [2.54, 12.85, 50.61], [0.62, 11.32, 49.12], [3.79, 14.32, 48.95], [2.33, 9.69, 47.41], [5.27, 12.93, 47.42], [3.8, 11.31, 46.08], [0.63, 8.31, 46.1], [2.06, 12.69, 44.77], [5.54, 9.94, 44.77], [3.79, 14.32, 43.19], [0.62, 11.31, 43.18], [5.53, 12.68, 41.61], [2.08, 9.94, 41.61], [0.6, 14.32, 40.27], [3.8, 11.32, 40.29], [5.26, 9.68, 38.96], [2.34, 12.95, 38.96], [0.62, 11.31, 37.38], [3.79, 14.32, 37.37], [2.36, 9.67, 35.8], [5.25, 12.95, 35.8], [3.8, 11.31, 34.46], [0.63, 8.31, 34.48], [2.08, 12.69, 33.13], [5.57, 9.97, 33.04], [3.8, 14.38, 31.61], [0.65, 11.4, 31.43], [5.67, 12.92, 29.93], [2.04, 10.1, 29.71], [3.79, 11.68, 28.55], [0.63, 8.29, 50.51], [5.11, 3.75, 50.6], [2.58, 6.83, 50.61], [0.65, 5.3, 49.12], [3.82, 8.3, 48.95], [2.37, 3.67, 47.41], [5.31, 6.92, 47.42], [3.84, 5.3, 46.08], [0.67, 2.29, 46.1], [2.09, 6.67, 44.77], [5.57, 3.92, 44.77], [3.82, 8.3, 43.19], [0.65, 5.29, 43.18], [5.57, 6.66, 41.61], [2.12, 3.92, 41.61], [0.63, 8.31, 40.27], [3.83, 5.3, 40.29], [5.3, 3.66, 38.96], [2.37, 6.93, 38.96], [0.65, 5.29, 37.38], [3.82, 8.3, 37.37], [2.4, 3.66, 35.8], [5.28, 6.93, 35.8], [3.84, 5.3, 34.46], [0.67, 2.29, 34.48], [2.09, 6.7, 33.09], [5.51, 3.88, 33.19], [3.67, 8.5, 31.47], [0.58, 5.25, 31.62], [5.48, 6.66, 30.05], [1.82, 3.73, 30.06], [3.71, 5.12, 29.19]], "largest_force_eV_per_A": 0.028}, "notes_on_the_results": {"known_limit": "Our DFT code often warns that a k-mesh, which is shifted off Γ, lacks the crystal's symmetry. For 107 bulk crystals with that warning, the HSE06 gaps were within 0.1 eV of VASP's. Its effect on the slabs is untested. ", "warnings": ["Cu₂HgSiTe₄'s bare levels, and so the dipole, are those of its partly filled plane, and may be far from a real surface's. So may the line-up, where the crystals hardly bond.", "The joined cell has rearranged, moving an atom of Cu in Cu₂HgSiTe₄ by 1.3 Å, and another search could end elsewhere.", "Alone, the slab of Cu₂HgSiTe₄ has rearranged, moving an atom of Cu by 1.4 Å. Its bare levels are that slab's, and the work is measured against it."]}, "run_times": ["structure search with the learned potential PET-MAD and D3 (216 atoms): 496 s on 16 vCPUs (AMD EPYC).", "r²SCAN+rVV10 potentials and edges of a bulk crystal in our DFT code, 2 runs (8 to 20 atoms): 6 to 10 s each on 16 vCPUs (AMD EPYC).", "HSE06 band edges of a bulk crystal in our DFT code (20 atoms): 10 s on 60 vCPUs (AMD EPYC).", "HSE06 band edges of a bulk crystal in our DFT code (8 atoms): 24 s on 16 vCPUs (AMD EPYC).", "r²SCAN+rVV10 relaxation of a slab in our DFT code (216 atoms): 899 s on 60 vCPUs (AMD EPYC).", "r²SCAN+rVV10 single point of a slab in our DFT code (216 atoms): 732 s on 60 vCPUs (Intel Xeon).", "r²SCAN+rVV10 relaxation of a slab in our DFT code, 2 runs (96 to 120 atoms): 61 to 856 s each on 16 vCPUs (AMD EPYC, Intel Xeon).", "r²SCAN+rVV10 single point of a slab in our DFT code, 2 runs (96 to 120 atoms): 71 to 165 s each on 16 vCPUs (Intel Xeon)."]}